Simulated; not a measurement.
{"series": "Wet etching by NH₂O⁻, with 3 further water molecules: Si–H, with OH or F on the centre", "what_changes": "the number of F groups on the centre", "about": "These values are gathered from the members' own records, and the series may have further members that aren't given here. A pair of members is compared in the methods that have both. The methods disagree on it if two put it in opposite orders, each by more than any stated margin, and it's otherwise too close to tell if one is within that margin. Signs are counted likewise. A percentage is null where the mean size is within the margin. Agreement between methods doesn't show that they're right.", "quantities": [{"quantity": "the free-energy barrier at 25 °C, in kJ/mol, as the largest rise from the separate reactants, their complex or an intermediate", "methods_and_checks": ["Each cluster is a free molecule, whose name gives the bond that breaks after a dash, or as atoms 1 and 2 of its SMILES, and one step's rate isn't a film's etch rate. The functionals' values are def2-TZVPD single points by PySCF 2.15.1, in SMD water unless another continuum is named, on B3LYP-D4's structures, which a learned potential proposed, and with B3LYP-D4's vibrations. Any CCSD(T) is Psi4 1.11's DLPNO, with MP2's correction to the basis limit and ωB97M-V's solvation. The separate reactants are the cluster alone, and the etchant with its waters, each at 1 mol/L but for water, which is pure. Every method's barrier is along the path whose top is the lowest found by ωB97M-V, though it may start from a minimum beside that path, and every method's highest free energy is on that same path, which needn't be the lowest by the other methods. These calculations missed their check against measurements. ωB97M-V's barriers are 13 kJ/mol (17%) off on average for molecules in water, and order 49 of 53 clearly different pairs rightly, but its differences are about as far off as the measured ones are large. Against films' etch rates it's 27 kJ/mol (30%) off for Si, Ge and their compounds, and 44 (54%) too low for metals' oxides. It orders only 24 of 35 clear pairs of films rightly, and wrongly makes nitride faster than silica in dilute HF, and Ge slower than Si in H₂O₂."], "members": [{"member": "Si(OH)₃–H", "note": "Associative.", "ωB97M-V": 65.0, "PBE0-D3(BJ)": 69.9, "r²SCAN-D4": 64.3, "LC-ωPBE-D3(BJ)": 70.4, "CCSD(T)": 75.2, "ωB97M-V in C-PCM": 68.4}, {"member": "SiF₃–H", "note": "Associative.", "ωB97M-V": 49.8, "PBE0-D3(BJ)": 46.5, "r²SCAN-D4": 44.1, "LC-ωPBE-D3(BJ)": 47.7, "CCSD(T)": 57.3, "ωB97M-V in C-PCM": 57.5}], "agreement": {"margin": 4.0, "all methods": {"on_each_member's_sign": {"agree": 2, "disagree": 0}, "on_each_pair's_order": {"agree": 1, "disagree": 0}}, "PBE0-D3(BJ) against ωB97M-V": {"on_each_member's_sign": {"agree": 2, "disagree": 0}, "on_each_pair's_order": {"agree": 1, "disagree": 0}, "mean_difference": 0.8, "mean_absolute_difference_as_percent_of_the_mean_size": 7.1, "mean_absolute_difference_in_changes_between_members_as_percent_of_their_mean_size": 53.9}, "r²SCAN-D4 against ωB97M-V": {"on_each_member's_sign": {"agree": 2, "disagree": 0}, "on_each_pair's_order": {"agree": 1, "disagree": 0}, "mean_difference": -3.2, "mean_absolute_difference_as_percent_of_the_mean_size": 5.6, "mean_absolute_difference_in_changes_between_members_as_percent_of_their_mean_size": 32.9}, "LC-ωPBE-D3(BJ) against ωB97M-V": {"on_each_member's_sign": {"agree": 2, "disagree": 0}, "on_each_pair's_order": {"agree": 1, "disagree": 0}, "mean_difference": 1.65, "mean_absolute_difference_as_percent_of_the_mean_size": 6.5, "mean_absolute_difference_in_changes_between_members_as_percent_of_their_mean_size": 49.3}, "CCSD(T) against ωB97M-V": {"on_each_member's_sign": {"agree": 2, "disagree": 0}, "on_each_pair's_order": {"agree": 1, "disagree": 0}, "mean_difference": 8.85, "mean_absolute_difference_as_percent_of_the_mean_size": 15.4, "mean_absolute_difference_in_changes_between_members_as_percent_of_their_mean_size": 17.8}, "ωB97M-V in C-PCM against ωB97M-V": {"on_each_member's_sign": {"agree": 2, "disagree": 0}, "on_each_pair's_order": {"agree": 1, "disagree": 0}, "mean_difference": 5.55, "mean_absolute_difference_as_percent_of_the_mean_size": 9.7, "mean_absolute_difference_in_changes_between_members_as_percent_of_their_mean_size": 28.3}}}, {"quantity": "the path's highest free energy above the separate reactants at 25 °C, in kJ/mol", "methods_and_checks": ["Each cluster is a free molecule, whose name gives the bond that breaks after a dash, or as atoms 1 and 2 of its SMILES, and one step's rate isn't a film's etch rate. The functionals' values are def2-TZVPD single points by PySCF 2.15.1, in SMD water unless another continuum is named, on B3LYP-D4's structures, which a learned potential proposed, and with B3LYP-D4's vibrations. Any CCSD(T) is Psi4 1.11's DLPNO, with MP2's correction to the basis limit and ωB97M-V's solvation. The separate reactants are the cluster alone, and the etchant with its waters, each at 1 mol/L but for water, which is pure. Every method's barrier is along the path whose top is the lowest found by ωB97M-V, though it may start from a minimum beside that path, and every method's highest free energy is on that same path, which needn't be the lowest by the other methods. These calculations missed their check against measurements. ωB97M-V's barriers are 13 kJ/mol (17%) off on average for molecules in water, and order 49 of 53 clearly different pairs rightly, but its differences are about as far off as the measured ones are large. Against films' etch rates it's 27 kJ/mol (30%) off for Si, Ge and their compounds, and 44 (54%) too low for metals' oxides. It orders only 24 of 35 clear pairs of films rightly, and wrongly makes nitride faster than silica in dilute HF, and Ge slower than Si in H₂O₂."], "members": [{"member": "Si(OH)₃–H", "ωB97M-V": 44.6, "PBE0-D3(BJ)": 44.0, "r²SCAN-D4": 38.1, "LC-ωPBE-D3(BJ)": 51.7, "CCSD(T)": 55.2, "ωB97M-V in C-PCM": 40.5}, {"member": "SiF₃–H", "ωB97M-V": 45.7, "PBE0-D3(BJ)": 46.5, "r²SCAN-D4": 44.1, "LC-ωPBE-D3(BJ)": 47.7, "CCSD(T)": 48.1, "ωB97M-V in C-PCM": 50.4}], "agreement": {"margin": 4.0, "all methods": {"on_each_member's_sign": {"agree": 2, "disagree": 0}, "on_each_pair's_order": {"agree": 0, "disagree": 1}}, "PBE0-D3(BJ) against ωB97M-V": {"on_each_member's_sign": {"agree": 2, "disagree": 0}, "on_each_pair's_order": {"agree": 0, "disagree": 0, "too_close_to_tell": 1}, "mean_difference": 0.1, "mean_absolute_difference_as_percent_of_the_mean_size": 1.6, "mean_absolute_difference_in_changes_between_members_as_percent_of_their_mean_size": null}, "r²SCAN-D4 against ωB97M-V": {"on_each_member's_sign": {"agree": 2, "disagree": 0}, "on_each_pair's_order": {"agree": 0, "disagree": 0, "too_close_to_tell": 1}, "mean_difference": -4.05, "mean_absolute_difference_as_percent_of_the_mean_size": 9.0, "mean_absolute_difference_in_changes_between_members_as_percent_of_their_mean_size": null}, "LC-ωPBE-D3(BJ) against ωB97M-V": {"on_each_member's_sign": {"agree": 2, "disagree": 0}, "on_each_pair's_order": {"agree": 0, "disagree": 0, "too_close_to_tell": 1}, "mean_difference": 4.55, "mean_absolute_difference_as_percent_of_the_mean_size": 10.1, "mean_absolute_difference_in_changes_between_members_as_percent_of_their_mean_size": null}, "CCSD(T) against ωB97M-V": {"on_each_member's_sign": {"agree": 2, "disagree": 0}, "on_each_pair's_order": {"agree": 0, "disagree": 0, "too_close_to_tell": 1}, "mean_difference": 6.5, "mean_absolute_difference_as_percent_of_the_mean_size": 14.4, "mean_absolute_difference_in_changes_between_members_as_percent_of_their_mean_size": null}, "ωB97M-V in C-PCM against ωB97M-V": {"on_each_member's_sign": {"agree": 2, "disagree": 0}, "on_each_pair's_order": {"agree": 0, "disagree": 0, "too_close_to_tell": 1}, "mean_difference": 0.3, "mean_absolute_difference_as_percent_of_the_mean_size": 9.7, "mean_absolute_difference_in_changes_between_members_as_percent_of_their_mean_size": null}}}]}